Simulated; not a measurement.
{"material": "R-3m NaErS₂(0001) on P6₃mc PbI₂(0001) [4H polytype]", "family": "junctions of semiconductors and insulators", "design": {"substrate": "PbI2", "film": "NaErS2", "fit": 1}, "method": "One abrupt interface between two stoichiometric slabs in vacuum, at 0 K, with the film strained to the substrate. Indices are on the axes of each space group's standard setting. Each crystal was relaxed beforehand in r²SCAN+rVV10 in VASP. The learned potential PET-MAD ranked its faces and endings, and with D3 chose the arrangement, and but for magnetic metals and some other magnets set the film's thinning and inner displacements and each slab's far face, which DFT holds as they are. r²SCAN+rVV10 in our DFT code (PAW, 480 eV, dipole correction) relaxed up to 6 Å on each side of the interface, and the same atoms of each slab alone, for up to three pairs of endings. The values are those of the pair with the highest work of separation less the cost of its two cuts, which is the potential's less what the bare slabs gain in DFT. Band edges are those of the unstrained bulk crystals in HSE06, plus any spin–orbit shift, lined up by the atoms' potentials in each slab's middle, and followed to the interface along any field there. The spin–orbit shifts of PbI₂ are HSE06's own, on that build. They're how far the whole zone's edges move, against the mean potential, when the coupling is turned on. The spin–orbit shifts of NaErS₂ are from r²SCAN in VASP.", "check_against_measurements": {"summary": "The valence offsets were compared with published measurements on 103 pairs, whatever face was measured, and the conduction offsets on 40, many of them derived from measured gaps. They were 0.91 and 0.93 eV off (root mean square). Half of the valence offsets were within 0.38 eV, but 19 missed by over 1 eV, and the worst by 3.9 eV. Sorted afterwards, those with a face that is said to be made neutral by a partly filled plane, or with a warning of a field, did no better than predicting no change, and those with a gap of over 6 eV were about 1.2 eV off. The work and the dipole are unchecked. About a fifth of the library was added after this comparison: most of its magnets, ordered alloys and semimetals, every crystal of over 24 atoms, and those with Pr, Nd or a noble gas.", "properties": {"valence offset": {"bar": "missed, with a mean error in a change of 0.92 eV, against a bar of 0.35 and 1.76 for predicting no change", "least_change_taken_as_resolved": "0.95 eV"}, "conduction offset": {"bar": "missed, with a mean error in a change of 0.70 eV, against a bar of 0.35 and 1.42 for predicting no change", "least_change_taken_as_resolved": "0.95 eV"}}}, "known_limit": "Where our DFT code holds a lanthanide's 4f shell in the core, it uses pslibrary's PAW files with an added f projector. That projector was set by agreement with VASP, so a repeat in VASP isn't wholly independent. Our DFT code often warns that a k-mesh, which is shifted off Γ, lacks the crystal's symmetry. For 107 bulk crystals with that warning, the HSE06 gaps were within 0.1 eV of VASP's. Its effect on the slabs is untested.", "warnings": ["The 4f electrons of Er are held in the core, as for a trivalent atom, by pslibrary's PAW files with an added f projector that was set by agreement with VASP.", "Nothing tests how far the two crystals would react in time, or whether this interface could be grown. Other faces, endings or oxygen contents can give very different values."], "caution": "Some of these results are doubtful; see the notes after them.", "substrate": {"formula": "PbI2", "space_group": "P6_3mc", "lattice_lengths_A": [4.57, 4.57, 14.122], "face": "(0001)", "cells_in_the_ending": 1, "outer_planes_before_relaxing": "I, Pb at 1.9 Å", "on_the_relaxed_bare_face": "each element's outermost atom lies at a depth of 0.0 Å for I and 1.9 Å for Pb", "hse06_gap_eV": 2.05, "r2scan_rvv10_gap_without_spin_orbit_coupling_eV": 2.59, "spin_orbit_coupling_included": true, "bare_ionisation_energy_eV": 6.44, "bare_electron_affinity_eV": 4.39}, "film": {"formula": "NaErS2", "space_group": "R-3m", "lattice_lengths_A": [3.914, 3.914, 19.637], "face": "(0001)", "cells_in_the_ending": 2, "outer_planes_before_relaxing": "Na, S₂ at 1.8 Å", "on_the_relaxed_bare_face": "each element's outermost atom lies at a depth of 0.0 Å for Na, 1.3 Å for S and 2.8 Å for Er", "note": "The lattice lengths are the unstrained crystal's, and the bare levels the strained film's.", "hse06_gap_eV": 3.14, "r2scan_rvv10_gap_without_spin_orbit_coupling_eV": 2.64, "spin_orbit_coupling_included": true, "bare_ionisation_energy_eV": 3.76, "bare_electron_affinity_eV": 0.63}, "fit": "4 cells of NaErS₂(0001) on 3 of PbI₂(0001), with [11-20] along [1-100], in 54.3 Å² and 84 atoms; the film is strained by +1.1% and +1.1% in the plane and −0.8% along its normal", "values": {"valence_offset_eV": null, "conduction_offset_eV": null, "work_of_separation_J_per_m2": 0.23, "shortest_distance_across_A": 3.31, "interface_dipole_eV": null, "alignment": null}, "standard_errors": {}, "definitions": {"valence_offset_eV": "The film's valence edge less the substrate's.", "conduction_offset_eV": "The film's conduction edge less the substrate's.", "work_of_separation_J_per_m2": "The energy to part the interface into two relaxed slabs, with the film still strained.", "shortest_distance_across_A": "The shortest distance between an atom of the substrate and one of the film.", "interface_dipole_eV": "How far joining raises the film's levels against the substrate's, from where a common vacuum level puts them."}, "search": ["the learned potential PET-MAD, with D3's dispersion, relaxed 32 placings, and has a work of separation of 0.35 J/m² for this one", "PbI₂ ends, before relaxing and in one cell of its face, in I, Pb at 1.9 Å", "NaErS₂(0001) is made neutral by a partly filled outer plane, and ends, before relaxing and in 2 cells of its face, in Na, S₂ at 1.8 Å", "this PbI₂ is the 4H polytype, with four planes of anions to a repeat", "the potential has no spin, and was given Y in place of Er"], "other_endings": [], "bonding": "shortest distance across 3.31 Å (Na–I, the film's atom first); contacts within 1.17 times their covalent radii and 0.7 Å of both atoms' shortest: Na–I 7.4 per nm² at 3.31–3.36 Å", "structure": {"cell_A": [[0.0, 7.915, 0.0], [-6.855, -3.957, 0.0], [0.0, 0.0, 60.48]], "symbols": "I Pb I I Pb I I Pb I I Pb I I Pb I I Pb I I Pb I I Pb I I Pb I I Pb I I Pb I I Pb I Na S S Er Er S S Na Na S S Er Er S S Na Na S S Er Er S S Na Na S S Er Er S S Na Na S S Er Er S S Na Na S S Er Er S S Na", "substrate_atoms": 36, "positions_from_the_learned_potential_A": [[-4.57, 2.63, 7.13], [-2.29, 1.31, 9.01], [-4.57, -0.0, 10.89], [-2.28, 1.32, 14.22], [-4.57, 2.64, 16.1], [-4.57, -0.0, 17.98], [-4.57, 2.64, 21.28], [-2.28, 1.32, 23.16], [-4.57, -0.0, 25.04], [-2.28, 1.36, 28.31], [-4.64, 2.68, 30.14], [-4.56, 0.01, 32.1], [-0.0, 2.63, 7.13], [-4.57, 5.27, 9.01], [-0.0, 7.91, 10.89], [-4.57, -2.64, 14.22], [-0.0, 2.64, 16.1], [0.0, 0.0, 17.98], [-0.0, 2.64, 21.28], [-4.57, -2.64, 23.16], [0.0, 0.0, 25.04], [-4.57, -2.62, 28.31], [-6.84, -1.36, 30.17], [-0.0, 0.01, 32.12], [-2.29, 6.59, 7.13], [-0.0, 5.27, 9.01], [-2.29, 3.95, 10.89], [-0.0, 5.28, 14.22], [-2.28, 6.6, 16.1], [-2.28, 3.96, 17.98], [-2.28, 6.6, 21.28], [-0.0, 5.28, 23.16], [-2.28, 3.96, 25.04], [-0.01, 5.27, 28.31], [-2.25, -1.24, 30.13], [-2.29, 3.98, 32.01], [-3.24, 5.95, 53.35], [-1.0, 5.95, 51.94], [-4.4, 3.97, 52.0], [-5.58, -1.97, 50.49], [-2.11, 3.97, 50.42], [-3.3, 5.95, 48.95], [-6.68, 3.97, 48.95], [-4.41, 3.97, 47.17], [-0.99, 5.95, 47.17], [-2.13, 3.97, 45.4], [-5.56, -1.96, 45.4], [-6.7, 3.97, 43.93], [-3.27, 5.95, 43.93], [-4.41, 3.97, 42.45], [-0.99, 5.95, 42.45], [-5.56, -1.96, 40.68], [-2.13, 3.97, 40.68], [-3.25, 5.95, 38.95], [-6.72, 3.97, 38.95], [-0.96, 5.95, 37.38], [-4.43, 3.97, 37.45], [-5.55, -1.97, 35.95], [-2.15, 3.97, 35.93], [-3.3, 5.95, 34.45], [-3.24, 1.99, 53.35], [-1.0, 1.99, 51.94], [-4.4, 0.01, 52.0], [-5.58, 1.99, 50.49], [-2.11, 0.01, 50.42], [-3.3, 1.99, 48.95], [-6.68, 0.01, 48.95], [-4.41, 0.01, 47.17], [-0.99, 1.99, 47.17], [-2.13, 0.01, 45.4], [-5.56, 1.99, 45.4], [-6.7, 0.01, 43.93], [-3.27, 1.99, 43.93], [-4.41, 0.01, 42.45], [-0.99, 1.99, 42.45], [-5.56, 1.99, 40.68], [-2.13, 0.01, 40.68], [-3.25, 1.99, 38.95], [-6.72, 0.01, 38.95], [-0.96, 1.99, 37.39], [-4.43, 0.01, 37.44], [-5.54, 2.0, 35.94], [-2.15, 0.01, 35.9], [-3.29, 1.99, 34.44]], "relaxed_positions_A": [[-4.57, 2.63, 7.13], [-2.29, 1.31, 9.01], [-4.57, -0.0, 10.89], [-2.28, 1.32, 14.22], [-4.57, 2.64, 16.1], [-4.57, 0.0, 17.98], [-4.57, 2.64, 21.28], [-2.28, 1.32, 23.16], [-4.57, 0.0, 25.04], [-2.29, 1.36, 28.36], [-4.64, 2.69, 30.23], [-4.57, 0.02, 32.13], [-0.0, 2.63, 7.13], [-4.57, 5.27, 9.01], [-0.0, 7.91, 10.89], [-4.57, -2.64, 14.22], [0.0, 2.64, 16.1], [0.0, 0.0, 17.98], [0.0, 2.64, 21.28], [-4.57, -2.64, 23.16], [0.0, 0.0, 25.04], [-4.57, -2.61, 28.35], [-6.84, -1.37, 30.25], [-0.0, 0.01, 32.2], [-2.29, 6.59, 7.13], [-0.0, 5.27, 9.01], [-2.29, 3.95, 10.89], [0.0, 5.28, 14.22], [-2.28, 6.6, 16.1], [-2.28, 3.96, 17.98], [-2.28, 6.6, 21.28], [0.0, 5.28, 23.16], [-2.28, 3.96, 25.04], [-0.01, 5.27, 28.36], [-2.24, -1.24, 30.22], [-2.29, 3.98, 32.06], [-3.24, 5.94, 53.31], [-1.0, 5.94, 51.91], [-4.4, 3.96, 51.96], [-5.58, -1.98, 50.45], [-2.11, 3.96, 50.39], [-3.3, 5.94, 48.91], [-6.67, 3.96, 48.91], [-4.41, 3.97, 47.13], [-0.99, 5.94, 47.13], [-2.13, 3.96, 45.36], [-5.56, -1.97, 45.36], [-6.7, 3.96, 43.89], [-3.27, 5.94, 43.89], [-4.41, 3.96, 42.41], [-0.99, 5.94, 42.41], [-5.56, -1.97, 40.64], [-2.13, 3.97, 40.64], [-3.25, 5.95, 38.86], [-6.72, 3.96, 38.87], [-0.96, 5.94, 37.36], [-4.44, 3.97, 37.41], [-5.55, -1.97, 35.92], [-2.13, 3.97, 35.91], [-3.3, 5.94, 34.52], [-3.24, 1.98, 53.31], [-1.0, 1.99, 51.91], [-4.4, 0.01, 51.96], [-5.58, 1.98, 50.45], [-2.11, 0.0, 50.39], [-3.3, 1.99, 48.91], [-6.67, 0.01, 48.91], [-4.41, 0.01, 47.13], [-0.99, 1.99, 47.13], [-2.13, 0.01, 45.36], [-5.56, 1.99, 45.36], [-6.7, 0.01, 43.89], [-3.27, 1.99, 43.89], [-4.41, 0.01, 42.41], [-0.99, 1.99, 42.41], [-5.56, 1.99, 40.64], [-2.13, 0.01, 40.64], [-3.25, 1.98, 38.86], [-6.71, 0.01, 38.86], [-0.96, 1.99, 37.37], [-4.44, 0.01, 37.4], [-5.55, 1.99, 35.91], [-2.13, 0.01, 35.88], [-3.29, 1.99, 34.52]], "largest_force_eV_per_A": 0.019}, "notes_on_the_results": {"warnings": ["NaErS₂'s bare levels, and so the dipole, are those of its partly filled plane, and may be far from a real surface's. So may the line-up, where the crystals hardly bond.", "The comparison with measurements had no search of the whole zone, and took every spin–orbit shift from r²SCAN, so it doesn't test how the edges of PbI₂ are found here."], "why_null": "Values of valence_offset_eV, conduction_offset_eV, interface_dipole_eV and alignment that aren't known to be sound are left out."}, "run_times": ["structure search with the learned potential PET-MAD and D3 (84 atoms): 101 s on 16 vCPUs (AMD EPYC).", "r²SCAN+rVV10 potentials and edges of a bulk crystal in our DFT code, 2 runs (4 to 6 atoms): 5 s each on 16 vCPUs (AMD EPYC).", "HSE06 band edges of a bulk crystal in our DFT code (6 atoms): 16 s on 16 vCPUs (AMD EPYC).", "HSE06 band edges of a bulk crystal in our DFT code (4 atoms): 14 s on 16 vCPUs (AMD EPYC).", "r²SCAN+rVV10 relaxation of a slab in our DFT code, 3 runs (36 to 84 atoms): 28 to 271 s each on 16 vCPUs (AMD EPYC, Intel Xeon).", "r²SCAN+rVV10 single point of a slab in our DFT code, 3 runs (36 to 84 atoms): 27 to 219 s each on 16 vCPUs (AMD EPYC).", "HSE06 band edges of PbI₂, at listed points and over the zone, in our DFT code (6 atoms): 19 s on 16 vCPUs (Intel Xeon).", "HSE06 band edges of PbI₂ over the zone, without and with spin–orbit coupling, each started from r²SCAN, in our DFT code (6 atoms): 486 s on 16 vCPUs (Intel Xeon).", "HSE06 band edges of NaErS₂, at listed points and over the zone, in our DFT code (4 atoms): 7 s on 16 vCPUs (Intel Xeon)."]}